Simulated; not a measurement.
{"series": "Adsorption of the compounds SiX4 on Ge(100)-(2×1), with one Cl on each dimer atom, beyond DFT", "what_changes": "the ligands", "about": "These values are gathered from the members' own records, and the series may have further members that aren't given here. A pair of members is compared in the methods that have both. The methods disagree on it if two put it in opposite orders, each by more than any stated margin, and it's otherwise too close to tell if one is within that margin. Signs are counted likewise. A percentage is null where the mean size is within the margin. Agreement between methods doesn't show that they're right.", "quantities": [{"quantity": "adsorption energy, in eV", "methods_and_checks": ["Plane-wave PAW DFT, with one adsorbate in a periodic slab's cell. A learned potential proposed the poses, r²SCAN+rVV10 relaxed the best, and the other functionals took its lowest structure, which they relaxed again on metals and left as it was elsewhere, so another form may be lower in them. Each value is for the lowest structure found in which the adsorbate stays whole, counted from the clean slab and the free adsorbate, and is negative for binding. A member that reacted in every start, or in effect in its lowest structure, is missing. Reactions weren't searched for and no barrier was calculated, so a member with no remark on a lower product may be only metastable too. Members can also differ in their cell, as each one's coverage shows, and unlike surfaces in their slab's thickness and in how fully they're ended. The methods beyond DFT are single points on r²SCAN+rVV10's structures. The RPA takes the whole slab and PBEsol's orbitals, and rSE adds renormalised single excitations. A CCSD(T)-corrected value is RPA+rSE's on the slab, or failing that r²SCAN+rVV10's, plus CCSD(T)'s difference from it on a capped cluster."], "members": [{"member": "SiH4", "note": "0.8 per nm²; no bond to the surface; in r²SCAN+rVV10 its class is unchecked against measurements; in RPA+rSE its class is unchecked against measurements", "RPA+rSE": -0.15, "RPA": -0.11, "r²SCAN+rVV10": -0.13, "rev-vdW-DF2": -0.12, "RPBE-D3": -0.13, "HSE06-D3": -0.18, "ωB97M-V": -0.15}, {"member": "SiCl4", "note": "0.8 per nm²; no bond to the surface; in r²SCAN+rVV10 its class is unchecked against measurements; in RPA+rSE its class is unchecked against measurements", "RPA+rSE": -0.28, "RPA": -0.23, "r²SCAN+rVV10": -0.27, "rev-vdW-DF2": -0.24, "RPBE-D3": -0.25, "HSE06-D3": -0.35, "ωB97M-V": -0.31}], "agreement": {"margin": 0.05, "all methods": {"on_each_member's_sign": {"agree": 2, "disagree": 0}, "on_each_pair's_order": {"agree": 1, "disagree": 0}}, "RPA against RPA+rSE": {"on_each_member's_sign": {"agree": 2, "disagree": 0}, "on_each_pair's_order": {"agree": 1, "disagree": 0}, "mean_difference": 0.045, "mean_absolute_difference_as_percent_of_the_mean_size": 20.9, "mean_absolute_difference_in_changes_between_members_as_percent_of_their_mean_size": 7.7}, "r²SCAN+rVV10 against RPA+rSE": {"on_each_member's_sign": {"agree": 2, "disagree": 0}, "on_each_pair's_order": {"agree": 1, "disagree": 0}, "mean_difference": 0.015, "mean_absolute_difference_as_percent_of_the_mean_size": 7.0, "mean_absolute_difference_in_changes_between_members_as_percent_of_their_mean_size": 7.7}, "rev-vdW-DF2 against RPA+rSE": {"on_each_member's_sign": {"agree": 2, "disagree": 0}, "on_each_pair's_order": {"agree": 1, "disagree": 0}, "mean_difference": 0.035, "mean_absolute_difference_as_percent_of_the_mean_size": 16.3, "mean_absolute_difference_in_changes_between_members_as_percent_of_their_mean_size": 7.7}, "RPBE-D3 against RPA+rSE": {"on_each_member's_sign": {"agree": 2, "disagree": 0}, "on_each_pair's_order": {"agree": 1, "disagree": 0}, "mean_difference": 0.025, "mean_absolute_difference_as_percent_of_the_mean_size": 11.6, "mean_absolute_difference_in_changes_between_members_as_percent_of_their_mean_size": 7.7}, "HSE06-D3 against RPA+rSE": {"on_each_member's_sign": {"agree": 2, "disagree": 0}, "on_each_pair's_order": {"agree": 1, "disagree": 0}, "mean_difference": -0.05, "mean_absolute_difference_as_percent_of_the_mean_size": 23.3, "mean_absolute_difference_in_changes_between_members_as_percent_of_their_mean_size": 30.8}, "ωB97M-V against RPA+rSE": {"on_each_member's_sign": {"agree": 2, "disagree": 0}, "on_each_pair's_order": {"agree": 1, "disagree": 0}, "mean_difference": -0.015, "mean_absolute_difference_as_percent_of_the_mean_size": 7.0, "mean_absolute_difference_in_changes_between_members_as_percent_of_their_mean_size": 23.1}}}]}